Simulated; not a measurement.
{"material": "I4/mcm W₅Si₃(110) on Immm K₂PtS₂(001)", "family": "metals on semiconductors and insulators", "design": {"substrate": "K2PtS2", "film": "W5Si3", "fit": 1}, "method": "One abrupt interface between two stoichiometric slabs in vacuum, at 0 K, with the film strained to the substrate. Indices are on the axes of each space group's standard setting. Each crystal was relaxed beforehand in r²SCAN+rVV10 in VASP. The learned potential PET-MAD ranked its faces and endings, and with D3 chose the arrangement, and but for magnetic metals and some other magnets set the film's thinning and inner displacements and each slab's far face, which DFT holds as they are. r²SCAN+rVV10 in our DFT code (PAW, 480 eV, dipole correction) relaxed up to 6 Å on each side of the interface, and the same atoms of each slab alone, for up to three pairs of endings. The values are those of the pair with the highest work of separation less the cost of its two cuts, which is the potential's less what the bare slabs gain in DFT. Band edges are those of the unstrained bulk crystals in HSE06, plus any spin–orbit shift from r²SCAN in VASP, lined up by the atoms' potentials in each slab's middle, and followed to the interface along any field there.", "check_against_measurements": {"summary": "The barriers were compared with published measurements on 249 pairs, whatever face was measured and with a pair's two barriers related by its measured gap, and were 0.45 eV off for electrons and 0.53 for holes (root mean square), with the largest misses on wide gaps. Their differences between two substrates under one metal beat predicting none, though for electrons only narrowly without the gaps of over 5 eV, but those between two metals on one substrate didn't: they were 0.44 eV off against 0.38, though 70% of those measured at 0.2 eV or more had the right sign. The works were compared with those of 62 pairs, mostly from liquid drops on ceramics or glass and then raised by 28% (the median by which the solid metals' calculated surface energies exceed their liquids' measured surface tensions), and were 0.76 J/m² too high on average, most of all on nitrides, SiC and diamond, and their differences were worse than predicting none (1.04 against 0.54 J/m²). The dipole is unchecked. Where two metals' barriers were calculated to differ by 0.65 eV or more, the measured difference was typically a third of that, so a ranking of metals is the calculation's, and may not hold in real contacts. The 25 electron barriers that were calculated at 0.6 eV or less, with 1.5 eV or more for holes, were 0.5 eV too low on average. About a fifth of the library was added after this comparison: most of its magnets, ordered alloys and semimetals, every crystal of over 24 atoms, and those with Pr, Nd or a noble gas. Eleven electron barriers with those metals, seven of them Cr's, were then 0.77 eV off, or 0.43 without Cr on BN, which was 2.2 eV too low. Three more were stopped unfinished.", "properties": {"electron barrier": {"bar": "missed, with an error in a change of substrate of 0.63 eV, against a bar of 0.40 and 1.31 for predicting no change", "least_change_taken_as_resolved": "0.65 eV"}, "hole barrier": {"bar": "missed, with an error in a change of substrate of 0.80 eV, against a bar of 0.40 and 1.71 for predicting no change", "least_change_taken_as_resolved": "0.8 eV"}}, "failed": {"a barrier's change between two metals on one substrate": "an error of 0.44 eV, against a bar of 0.40 and 0.38 for predicting no change", "work of separation": "an error in a change of 1.04 J/m², against a bar of 0.45 and 0.54 for predicting no change"}}, "known_limit": "Against measurements of liquid metals on crystals with a gap, this method's works of separation did worse than predicting no change. They are those of ideal, clean faces, and can be many times the measured ones, above all on diamond, SiC and nitrides. Our DFT code often warns that a k-mesh, which is shifted off Γ, lacks the crystal's symmetry. For 107 bulk crystals with that warning, the HSE06 gaps were within 0.1 eV of VASP's. Its effect on the slabs is untested.", "warnings": ["Nothing tests how far the two crystals would react in time, or whether this interface could be grown. Other faces, endings or oxygen contents can give very different values."], "substrate": {"formula": "K2PtS2", "space_group": "Immm", "lattice_lengths_A": [3.61, 7.057, 9.307], "face": "(001)", "cells_in_the_ending": 1, "outer_planes_before_relaxing": "K, PtS₂ at 1.8 Å", "on_the_relaxed_bare_face": "each element's outermost atom lies at a depth of 0.0 Å for K, 1.5 Å for Pt and 1.5 Å for S", "hse06_gap_eV": 2.4, "r2scan_rvv10_gap_without_spin_orbit_coupling_eV": 1.49, "spin_orbit_coupling_included": true, "bare_ionisation_energy_eV": 2.68, "bare_electron_affinity_eV": 0.27}, "film": {"formula": "W5Si3", "space_group": "I4/mcm", "lattice_lengths_A": [9.595, 9.595, 4.925], "face": "(110)", "cells_in_the_ending": 1, "outer_planes_before_relaxing": "W₂Si, W₂ at 1.0 Å, W₂Si₂ at 2.4 Å", "on_the_relaxed_bare_face": "each element's outermost atom lies at a depth of 0.0 Å for Si and 0.3 Å for W", "note": "The lattice lengths are the unstrained crystal's, and the bare levels the strained film's.", "bare_work_function_eV": 4.64}, "fit": "3 cells of W₅Si₃(110) on 4 of K₂PtS₂(001), with [1-1-3] along [210], in 101.9 Å² and 196 atoms; the film is strained by +4.0% and −2.3% in the plane and −0.7% along its normal", "values": {"electron_barrier_eV": 0.52, "hole_barrier_eV": 1.89, "work_of_separation_J_per_m2": 0.86, "shortest_distance_across_A": 2.47, "interface_dipole_eV": 3.85}, "standard_errors": {}, "definitions": {"electron_barrier_eV": "The substrate's conduction edge less the Fermi level.", "hole_barrier_eV": "The Fermi level less the substrate's valence edge.", "work_of_separation_J_per_m2": "The energy to part the interface into two relaxed slabs, with the film still strained.", "shortest_distance_across_A": "The shortest distance between an atom of the substrate and one of the film.", "interface_dipole_eV": "How far joining raises the film's levels against the substrate's, from where a common vacuum level puts them."}, "search": ["the learned potential PET-MAD, with D3's dispersion, relaxed 30 placings of 3 pairs of endings, and has a work of separation of 0.95 J/m² for this one", "K₂PtS₂ ends, before relaxing and in one cell of its face, in K, PtS₂ at 1.8 Å", "W₅Si₃ ends, before relaxing and in one cell of its face, in W₂Si, W₂ at 1.0 Å, W₂Si₂ at 2.4 Å"], "other_endings": ["in the same DFT with W₅Si₃ ending in Si₂, W₂Si at 1.0 Å, W₂ at 2.0 Å, which ranks 0.29 J/m² behind: electron barrier 1.83 eV, hole barrier 0.57 eV, dipole +2.71 eV and work of separation 0.59 J/m², with a bare work function of 4.82 eV for W₅Si₃ and Si–K nearest across (its joined cell's furthest atom, of K, moved 0.23 Å; less sure, for a field in a slab)", "in the same DFT with W₅Si₃ ending in Si, W₂Si at 1.0 Å, W₂ at 2.0 Å (the cut goes through a plane of Si₂, and leaves it partly filled, with Si), which ranks 0.42 J/m² behind: electron barrier 1.85 eV, hole barrier 0.55 eV, dipole +2.82 eV and work of separation 0.57 J/m², with a bare work function of 4.94 eV for W₅Si₃ and Si–K nearest across (its joined cell's furthest atom, of K, moved 0.25 Å; less sure, for a field in a slab)"], "bonding": "shortest distance across 2.47 Å (W–S, the film's atom first); contacts within 1.17 times their covalent radii and 0.7 Å of both atoms' shortest: W–S 2.9 per nm² at 2.47–2.61 Å, W–K 11.8 per nm² at 3.18–3.93 Å", "structure": {"cell_A": [[7.22, 7.057, 0.0], [-7.22, 7.057, 0.0], [0.0, 0.0, 50.4]], "symbols": "K Pt S S K K Pt S S K K Pt S S K K Pt S S K K Pt S S K K Pt S S K K Pt S S K K Pt S S K K Pt S S K K Pt S S K K Pt S S K K Pt S S K K Pt S S K K Pt S S K K Pt S S K K Pt S S K K Pt S S K K Pt S S K K Pt S S K K Pt S S K Si Si W W Si W W W W Si Si W W Si W W Si Si W W Si W W W W Si Si W W Si W W Si Si W W Si W W W W Si Si W W Si W W Si Si W W Si W W W W Si Si W W Si W W Si Si W W Si W W W W Si Si W W Si W W Si Si W W Si W W W W Si Si W W Si W W", "substrate_atoms": 100, "positions_from_the_learned_potential_A": [[-1.8, 10.59, 7.1], [-1.81, 7.06, 8.62], [-0.0, 8.59, 8.63], [-0.0, 12.59, 8.63], [-1.81, 10.59, 10.52], [0.0, 7.06, 11.51], [-0.0, 10.59, 13.33], [-1.81, 12.12, 13.33], [-1.81, 9.05, 13.33], [-0.0, 7.06, 15.12], [-1.81, 10.59, 16.19], [-1.81, 7.06, 17.98], [-0.0, 8.59, 17.98], [-0.0, 12.58, 17.98], [-1.81, 10.59, 19.78], [-0.0, 7.06, 20.85], [-0.0, 10.59, 22.64], [-1.81, 12.12, 22.64], [-1.81, 9.05, 22.64], [0.02, 7.04, 24.43], [-1.73, 10.61, 25.38], [-1.72, 7.01, 27.71], [-3.55, 8.33, 28.38], [3.66, 5.44, 26.96], [-1.73, 10.6, 28.6], [1.81, 3.53, 7.1], [-5.42, 7.06, 8.62], [-3.61, 8.59, 8.63], [3.61, 5.53, 8.63], [1.8, 3.53, 10.52], [-3.61, 7.06, 11.51], [3.61, 3.53, 13.33], [1.81, 5.06, 13.33], [1.81, 1.99, 13.33], [-3.61, 7.06, 15.12], [1.81, 3.53, 16.19], [-5.42, 7.06, 17.98], [-3.61, 8.59, 17.98], [3.61, 5.52, 17.98], [1.81, 3.53, 19.78], [-3.61, 7.06, 20.85], [3.61, 3.53, 22.64], [1.81, 5.06, 22.64], [1.81, 1.99, 22.64], [-3.61, 7.06, 24.33], [1.81, 3.55, 25.37], [-5.39, 7.0, 27.69], [-0.1, 1.23, 28.35], [0.02, 5.52, 27.1], [1.83, 3.52, 28.6], [1.81, 10.59, 7.1], [1.8, 7.06, 8.62], [3.61, 8.59, 8.63], [-3.61, 5.53, 8.63], [1.8, 10.59, 10.52], [3.61, 7.06, 11.51], [3.61, 10.59, 13.33], [1.81, 12.12, 13.33], [1.81, 9.05, 13.33], [3.61, 7.06, 15.12], [1.81, 10.59, 16.19], [1.81, 7.06, 17.98], [3.61, 8.59, 17.98], [-3.61, 5.52, 17.98], [1.81, 10.59, 19.78], [3.61, 7.06, 20.85], [3.61, 10.59, 22.64], [1.81, 12.12, 22.64], [1.81, 9.05, 22.64], [3.62, 7.1, 24.42], [1.91, 10.54, 25.41], [1.89, 6.92, 27.56], [0.21, 8.3, 28.37], [0.09, 12.58, 27.08], [1.94, 10.74, 28.65], [-1.8, 3.53, 7.1], [5.41, 7.06, 8.62], [-0.0, 1.53, 8.63], [-0.0, 5.53, 8.63], [-1.81, 3.53, 10.52], [-7.22, 7.06, 11.51], [-0.0, 3.53, 13.33], [-1.81, 5.06, 13.33], [-1.81, 1.99, 13.33], [7.22, 7.06, 15.12], [-1.81, 3.53, 16.19], [5.42, 7.06, 17.98], [-0.0, 1.54, 17.98], [-0.0, 5.52, 17.98], [-1.81, 3.53, 19.78], [7.22, 7.06, 20.85], [-0.0, 3.53, 22.64], [-1.81, 5.06, 22.64], [-1.81, 1.99, 22.64], [7.2, 7.04, 24.41], [-1.81, 3.47, 25.43], [5.44, 6.91, 27.51], [3.67, 8.47, 27.42], [-3.54, 5.66, 27.03], [-1.8, 3.68, 28.67], [0.08, 10.22, 43.29], [-2.33, 10.23, 43.3], [3.69, 8.08, 42.2], [3.7, 5.31, 42.2], [6.1, 6.69, 42.22], [-1.12, 11.34, 41.27], [-1.12, 2.04, 41.27], [2.49, 6.69, 39.84], [4.9, 6.69, 39.84], [3.7, 9.09, 39.89], [3.69, 4.29, 39.89], [-1.12, 2.11, 38.54], [-1.12, 11.27, 38.54], [6.1, 6.69, 37.6], [3.69, 5.27, 37.51], [3.69, 8.11, 37.51], [-2.32, 10.22, 36.51], [0.08, 10.22, 36.51], [6.1, 8.14, 35.51], [-1.12, 12.33, 35.52], [3.69, 6.68, 35.46], [3.7, 4.22, 34.47], [3.69, 9.12, 34.47], [4.89, 6.69, 33.2], [2.5, 6.68, 33.2], [-1.14, 2.01, 33.06], [-1.13, 11.29, 33.17], [3.7, 9.04, 31.75], [3.7, 4.35, 31.81], [3.69, 6.69, 30.72], [-1.09, 12.52, 31.04], [6.22, 8.01, 30.72], [-2.33, 3.16, 43.29], [2.49, 10.23, 43.3], [-5.93, 8.08, 42.2], [1.29, 12.36, 42.2], [-3.52, 6.69, 42.22], [-3.53, 4.29, 41.27], [-3.52, 9.1, 41.27], [0.08, 13.75, 39.84], [-4.73, 6.69, 39.84], [1.29, 2.03, 39.89], [1.29, 11.35, 39.89], [-3.53, 9.17, 38.54], [-3.53, 4.21, 38.54], [-3.53, 6.69, 37.6], [1.29, 12.33, 37.51], [-5.93, 8.11, 37.51], [2.49, 10.22, 36.51], [-2.32, 3.16, 36.51], [-3.53, 8.14, 35.53], [-3.53, 5.27, 35.53], [-5.94, 6.68, 35.47], [1.28, 11.25, 34.47], [1.29, 2.07, 34.49], [-4.73, 6.68, 33.23], [0.09, 13.74, 33.21], [-3.53, 9.09, 33.12], [-3.53, 4.21, 33.18], [1.31, 1.98, 31.81], [1.29, 11.38, 31.84], [-5.91, 6.65, 30.75], [-3.52, 5.45, 31.07], [-3.53, 8.06, 30.8], [2.49, 3.16, 43.29], [0.08, 3.17, 43.3], [-1.12, 8.08, 42.2], [-1.12, 5.31, 42.2], [1.29, 6.69, 42.22], [1.29, 4.29, 41.27], [1.29, 9.1, 41.27], [-2.32, 6.69, 39.84], [0.08, 6.69, 39.84], [-1.12, 9.09, 39.89], [-1.12, 4.29, 39.89], [1.29, 9.17, 38.54], [1.29, 4.21, 38.54], [1.29, 6.69, 37.6], [-1.12, 5.27, 37.51], [-1.12, 8.11, 37.51], [0.08, 3.16, 36.51], [2.49, 3.16, 36.51], [1.29, 8.14, 35.51], [1.29, 5.27, 35.52], [-1.12, 6.68, 35.47], [-1.12, 4.2, 34.47], [-1.11, 9.13, 34.49], [0.08, 6.68, 33.21], [-2.32, 6.69, 33.23], [1.31, 9.06, 33.06], [1.3, 4.23, 33.17], [-1.14, 9.03, 31.81], [-1.12, 4.32, 31.85], [-1.15, 6.65, 30.75], [1.27, 5.47, 31.04], [1.17, 8.01, 30.71]], "relaxed_positions_A": [[-1.8, 10.59, 7.1], [-1.81, 7.06, 8.62], [-0.0, 8.59, 8.63], [-0.0, 12.59, 8.63], [-1.81, 10.59, 10.52], [0.0, 7.06, 11.51], [0.0, 10.59, 13.33], [-1.81, 12.12, 13.33], [-1.81, 9.05, 13.33], [0.0, 7.06, 15.12], [-1.81, 10.59, 16.19], [-1.81, 7.06, 17.98], [0.0, 8.59, 17.98], [0.0, 12.58, 17.98], [-1.81, 10.59, 19.78], [0.0, 7.06, 20.85], [0.0, 10.59, 22.64], [-1.81, 12.12, 22.64], [-1.81, 9.05, 22.64], [0.02, 7.05, 24.52], [-1.7, 10.59, 25.43], [-1.71, 7.01, 27.75], [-3.56, 8.35, 28.43], [3.66, 5.43, 26.81], [-1.73, 10.63, 28.67], [1.81, 3.53, 7.1], [-5.42, 7.06, 8.62], [-3.61, 8.59, 8.63], [3.61, 5.53, 8.63], [1.8, 3.53, 10.52], [-3.61, 7.06, 11.51], [3.61, 3.53, 13.33], [1.81, 5.06, 13.33], [1.81, 1.99, 13.33], [-3.61, 7.06, 15.12], [1.81, 3.53, 16.19], [-5.42, 7.06, 17.98], [-3.61, 8.59, 17.98], [3.61, 5.52, 17.98], [1.81, 3.53, 19.78], [-3.61, 7.06, 20.85], [3.61, 3.53, 22.64], [1.81, 5.06, 22.64], [1.81, 1.99, 22.64], [-3.61, 7.1, 24.38], [1.77, 3.54, 25.43], [-5.41, 7.02, 27.74], [-0.18, 1.23, 28.38], [0.01, 5.51, 27.13], [1.82, 3.57, 28.67], [1.81, 10.59, 7.1], [1.8, 7.06, 8.62], [3.61, 8.59, 8.63], [-3.61, 5.53, 8.63], [1.8, 10.59, 10.52], [3.61, 7.06, 11.51], [3.61, 10.59, 13.33], [1.81, 12.12, 13.33], [1.81, 9.05, 13.33], [3.61, 7.06, 15.12], [1.81, 10.59, 16.19], [1.81, 7.06, 17.98], [3.61, 8.59, 17.98], [-3.61, 5.52, 17.98], [1.81, 10.59, 19.78], [3.61, 7.06, 20.85], [3.61, 10.59, 22.64], [1.81, 12.12, 22.64], [1.81, 9.05, 22.64], [3.62, 7.12, 24.38], [1.89, 10.52, 25.49], [1.9, 6.93, 27.39], [0.28, 8.29, 28.38], [0.08, 12.57, 27.12], [1.96, 10.77, 28.7], [-1.8, 3.53, 7.1], [5.41, 7.06, 8.62], [-0.0, 1.53, 8.63], [-0.0, 5.53, 8.63], [-1.81, 3.53, 10.52], [-7.22, 7.06, 11.51], [0.0, 3.53, 13.33], [-1.81, 5.06, 13.33], [-1.81, 1.99, 13.33], [7.22, 7.06, 15.12], [-1.81, 3.53, 16.19], [5.42, 7.06, 17.98], [0.0, 1.54, 17.98], [0.0, 5.52, 17.98], [-1.81, 3.53, 19.78], [7.22, 7.06, 20.85], [0.0, 3.53, 22.64], [-1.81, 5.06, 22.64], [-1.81, 1.99, 22.64], [7.2, 7.05, 24.5], [-1.83, 3.47, 25.48], [5.42, 6.93, 27.38], [3.66, 8.51, 27.24], [-3.56, 5.72, 27.01], [-1.86, 3.7, 28.7], [0.07, 10.23, 43.38], [-2.34, 10.23, 43.39], [3.68, 8.09, 42.29], [3.68, 5.31, 42.29], [6.09, 6.7, 42.31], [-1.13, 11.35, 41.36], [-1.13, 2.04, 41.36], [2.48, 6.7, 39.93], [4.88, 6.7, 39.93], [3.68, 9.09, 39.98], [3.68, 4.3, 39.98], [-1.13, 2.12, 38.63], [-1.13, 11.28, 38.63], [6.09, 6.7, 37.69], [3.68, 5.28, 37.6], [3.68, 8.12, 37.6], [-2.34, 10.23, 36.6], [0.07, 10.23, 36.6], [6.08, 8.13, 35.6], [-1.14, 12.34, 35.58], [3.68, 6.68, 35.53], [3.68, 4.2, 34.54], [3.68, 9.12, 34.56], [4.88, 6.67, 33.25], [2.48, 6.67, 33.25], [-1.16, 1.98, 33.18], [-1.13, 11.29, 33.24], [3.68, 9.09, 31.81], [3.68, 4.25, 31.9], [3.68, 6.7, 30.79], [-1.1, 12.54, 31.14], [6.22, 8.06, 30.84], [-2.34, 3.17, 43.38], [2.47, 10.23, 43.39], [-5.95, 8.09, 42.29], [1.27, 12.37, 42.29], [-3.54, 6.7, 42.31], [-3.54, 4.29, 41.36], [-3.54, 9.1, 41.36], [0.07, 13.76, 39.93], [-4.74, 6.7, 39.93], [1.27, 2.04, 39.98], [1.27, 11.36, 39.98], [-3.54, 9.17, 38.63], [-3.54, 4.22, 38.63], [-3.54, 6.7, 37.69], [1.27, 12.33, 37.6], [-5.95, 8.12, 37.6], [2.48, 10.23, 36.6], [-2.34, 3.17, 36.6], [-3.54, 8.13, 35.61], [-3.54, 5.28, 35.58], [-5.95, 6.68, 35.54], [1.27, 11.26, 34.55], [1.27, 2.07, 34.57], [-4.74, 6.66, 33.28], [0.07, 13.74, 33.26], [-3.54, 9.04, 33.22], [-3.54, 4.2, 33.25], [1.3, 2.03, 31.87], [1.28, 11.29, 31.93], [-5.9, 6.65, 30.83], [-3.54, 5.45, 31.16], [-3.54, 8.1, 30.89], [2.47, 3.17, 43.38], [0.07, 3.18, 43.39], [-1.13, 8.09, 42.29], [-1.13, 5.31, 42.29], [1.28, 6.7, 42.31], [1.27, 4.29, 41.36], [1.28, 9.1, 41.36], [-2.34, 6.7, 39.93], [0.07, 6.7, 39.93], [-1.13, 9.09, 39.98], [-1.13, 4.3, 39.98], [1.27, 9.17, 38.63], [1.27, 4.22, 38.63], [1.27, 6.7, 37.69], [-1.13, 5.28, 37.6], [-1.13, 8.12, 37.6], [0.07, 3.17, 36.6], [2.48, 3.17, 36.6], [1.27, 8.13, 35.6], [1.27, 5.29, 35.58], [-1.13, 6.68, 35.54], [-1.13, 4.2, 34.55], [-1.13, 9.13, 34.57], [0.07, 6.68, 33.26], [-2.34, 6.66, 33.28], [1.3, 9.04, 33.18], [1.27, 4.23, 33.24], [-1.16, 9.09, 31.87], [-1.14, 4.24, 31.93], [-1.18, 6.65, 30.83], [1.24, 5.49, 31.14], [1.13, 8.06, 30.84]], "largest_force_eV_per_A": 0.06}, "run_times": ["structure search with the learned potential PET-MAD and D3 (196 atoms): 393 s on 16 vCPUs (AMD EPYC).", "r²SCAN+rVV10 potentials and edges of a bulk crystal in our DFT code (5 atoms): 10 s on 16 vCPUs (Intel Xeon).", "HSE06 band edges of a bulk crystal in our DFT code (5 atoms): 16 s on 16 vCPUs (Intel Xeon).", "r²SCAN+rVV10 relaxation of a slab in our DFT code, 7 runs (96 to 196 atoms): 83 to 1,933 s each on 16 vCPUs (Intel Xeon).", "r²SCAN+rVV10 single point of a slab in our DFT code, 3 runs (196 atoms): 332 to 774 s each on 60 vCPUs (AMD EPYC, Intel Xeon).", "r²SCAN+rVV10 single point of a slab in our DFT code, 4 runs (96 to 100 atoms): 125 to 314 s each on 16 vCPUs (Intel Xeon)."]}